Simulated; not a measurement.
{"formula": "Ba3Ga(BO3)3", "space_group": "R-3", "property": "orbital make-up of the electronic states", "method": {"name": "r²SCAN, with Löwdin's projections of the states", "program": "our DFT code", "known_error": "In our tests on 61 crystals, our DFT code and VASP agreed within 0.05 eV on a centre and 1 point on a share nine times in ten, but another choice of orbitals often changes a share by 10 to 60% of itself, and typically moves a centre by 0.1 eV, or by 0.3 for an early metal's d and 0.7 for a metal's p."}, "notes": ["Our DFT code projects the states on free atoms' orbitals, made orthogonal by Löwdin's method, and our own script averages over energy, so counts and shares are approximate.", "A shell's centre is the mean energy of the middle 80% of its filled states, over all its element's atoms, and its marks are the means around their 10% and 90% points. Its count includes its share of the bonds, so a formally empty shell has one too.", "What a shell has below the lowest energy that is counted, as in the 2s bands of N, O and F, is left out, so its count can be short.", "Energies are from the valence-band top, and states are counted down to −12 eV, or −17 for Ba 5p and Ga 4s. A shell may have gaps between its marks, so its centre is a mean and needn't be a level. Weight in a distant band can pull a mark far out, and the centre too.", "The shares of the highest filled and the lowest empty state are means over any states that are degenerate with them. Those within 0.3 eV can differ, since a flatter band nearby can outweigh that state.", "The rest of the states lies in shells that aren't named, such as most elements' outer s, or in no orbital, as between the atoms. At the lowest empty state it is so large that the named shells are a poor description. Most metals' empty p shells aren't projected on, so their neighbours' counts and shares take in part of that weight.", "The empty d shell of Ba is projected on for the shares, and not for the counts.", "The d shell of Ba is wide enough to take in part of the neighbours' states, so its weight in the filled states can be too high.", "These states are calculated without spin–orbit coupling, which would split Ba 5p.", "The remaining notes are on the crystal's structure and ground state.", "The gap in r²SCAN is typically 20 to 30% too narrow, by our tests."], "structure": {"cell": {"a": 12.63, "c": 9.124}, "sites": [["Ba", "18f", 0.0381, 0.4715, 0.3025], ["Ga", "3a", 0, 0, 0], ["Ga", "3b", 0, 0, 0.5], ["B", "18f", 0.0522, 0.1762, 0.2332], ["O", "18f", 0.0144, 0.2563, 0.1903], ["O", "18f", 0.0267, 0.8881, 0.1359], ["O", "18f", 0.0458, 0.1486, 0.3815]], "relaxed_in": "r²SCAN", "starting_structure": "a guess, made by putting other elements into another crystal's structure, and relaxing or resizing it with learned potentials"}, "values": {"filled_shells": {"Ba 5p": {"electrons_per_atom": 5.9, "centre_eV": -10.5, "lower_mark_eV": -10.9, "upper_mark_eV": -9.0}, "Ga 4s": {"electrons_per_atom": 0.5, "centre_eV": -6.48, "lower_mark_eV": -7.7, "upper_mark_eV": -2.7}, "Ga 4p": {"electrons_per_atom": 0.8, "centre_eV": -4.57, "lower_mark_eV": -6.8, "upper_mark_eV": -1.7}, "B 2p": {"electrons_per_atom": 1.1, "centre_eV": -4.07, "lower_mark_eV": -6.7, "upper_mark_eV": -2.7}, "O 2p": {"electrons_per_atom": 5.1, "centre_eV": -2.4, "lower_mark_eV": -5.6, "upper_mark_eV": -0.5}}, "shares_within_0.3_eV_of_the_valence_band_top_percent": {"O 2p": 95, "Ba 5d": 3, "the rest": 2}, "shares_within_0.3_eV_of_the_conduction_band_bottom_percent": {"Ba 5d": 23, "Ga 4s": 21, "B 2p": 10, "O 2p": 10, "the rest": 36}, "shares_of_the_highest_filled_state_percent": {"O 2p": 96, "Ba 5d": 1, "the rest": 3}, "shares_of_the_lowest_empty_state_percent": {"Ga 4s": 20, "Ba 5d": 17, "O 2p": 7, "B 2p": 7, "the rest": 47}}, "ground_state": {"method": "r²SCAN", "program": "our DFT code", "energy_above_hull_meV_per_atom": 0, "magnetic_order": "none"}, "notes_on_the_results": {"notes": ["The highest energy at which Ba 5p holds most of the states is −10.19 eV, and the next band begins 2.40 eV above that."]}, "run_times": {"this_property": ["Our DFT code, r²SCAN single point with density of states, 2 runs (32 atoms, 4×4×4 k-mesh, 8×8×8 k-mesh for the density of states): 53 to 59 s each on 16 vCPUs (AMD EPYC).", "Of these, the runs added for the analysis of the shells (methods run: r²SCAN) used 16 vCPU-minutes.", "Of these, the runs added for the analysis of the band edges (methods run: r²SCAN) used 14 vCPU-minutes.", "A calculation may also rest on runs that weren't added for it."]}}